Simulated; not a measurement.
{"property": "wetting of a surface by a metal: the energies of its first pseudomorphic layers", "metal": "Ir", "substrate": "bare TiN(111), ending in Ti", "series": ["Whole layers on bare TiN(111), ending in Ti, by the metal", "Whole layers of Ir, by the substrate"], "slab": "The slab was cut from the bulk crystal, with 7 atomic layers, of which 4 are Ti. The lowest 3 are held at the bulk's places. A held layer of O covers its back. Its cell has 8 atoms. This slab's lowest state is magnetic in r²SCAN+rVV10, and more weakly so in RPBE, which wasn't checked against a measurement.", "method": "Plane-wave PAW DFT, with a dipole correction, a 16×16 k-mesh and 0.15 eV of Gaussian smearing, from which the energies are extrapolated to none. r²SCAN+rVV10 (cutoff 570 eV) chose the structures. PBEsol (510 eV), rev-vdW-DF2 (510 eV) and RPBE (510 eV) relaxed those again wherever they give a value, with no wider search. All are on r²SCAN+rVV10's lattice. In the DFT code each final energy had a search for lower electronic states with collinear spins, which doesn't try every magnetic order. There is no spin–orbit, zero-point or thermal term, and no vibrations were calculated. The free atom is in each method's lowest state, which needn't be the real atom's.", "search": "Each layer has one atom in the face's smallest cell. It was relaxed from several symmetric places on each of the lowest stacks so far. Each method then relaxed the best again from a shifted start with no symmetry, while the other places may be saddles. The face's smallest cell allows nothing with a longer period, such as a slightly denser or looser layer, a dislocation, a ripple, or an alloy or antiferromagnetic order within a layer, any of which could lie lower. The clean face is unreconstructed too, which favours wetting where the real one reconstructs.", "definitions": "A layer's energy is the best stack's with it less the best without it, for each atom, over the unstrained bulk metal. If the first is negative, a whole layer is lower than large islands on this bare surface, so the metal wets it in equilibrium. If it's positive, this pseudomorphic layer alone doesn't wet.", "known_errors": "This method missed our own mark against measurements. In r²SCAN+rVV10 the first layer's sign gave the observed growth in 29 of 35 pairs, and wrongly said 'wets' in 1 and 'does not wet' in 5, while guessing that metals alone are wetted gets 29. Most of the latter misses are cobalt's. Real growth needn't be in equilibrium, and no nitride or carbide was among those pairs. On twelve of their own faces, metals' layers, which should be zero, were within 0.04 eV of it (about 1% of their cohesive energies). The smallest cell can hold a layer that isn't stable. ", "doubts": ["Some of these results are doubtful; see the notes after them."], "layers'_energies_over_the_bulk_metal_eV": {"layer 1": {"r²SCAN+rVV10": -0.77, "PBEsol": -0.64, "rev-vdW-DF2": -0.8, "RPBE": -0.89}, "layer 2": {"r²SCAN+rVV10": 1.18, "PBEsol": 1.16, "rev-vdW-DF2": 1.07, "RPBE": 0.97}, "layer 3": {"r²SCAN+rVV10": 0.4, "PBEsol": 0.4, "rev-vdW-DF2": 0.33, "RPBE": 0.27}}, "agreement_on_the_sign": {"layer 1": "all 4 methods agree", "layer 2": "all 4 methods agree", "layer 3": "all 4 methods agree"}, "first_layer's_change_of_the_surface_energy_J_per_m2": {"r²SCAN+rVV10": -1.59, "PBEsol": -1.33, "rev-vdW-DF2": -1.67, "RPBE": -1.84}, "first_layer's_binding_against_free_atoms_eV": {"r²SCAN+rVV10": 8.35, "PBEsol": 9.02, "rev-vdW-DF2": 8.51, "RPBE": 7.42}, "free_atom's_unpaired_electrons": {"r²SCAN+rVV10": 3.0, "PBEsol": 3.0, "rev-vdW-DF2": 3.0, "RPBE": 3.0}, "bulk_metal_cohesive_energy_eV": {"r²SCAN+rVV10": 7.58, "PBEsol": 8.38, "rev-vdW-DF2": 7.71, "RPBE": 6.53}, "in_r²SCAN+rVV10": {"surface_cell_ang": [[2.587, -1.494], [0.0, 2.987]], "bulk_metal": "fcc, with a = 3.834 Å", "principal_strains_of_the_layers_percent": {"against its own fcc (111)": [10.2, 10.2]}, "clean_slab": {"work_function_eV": 4.57}, "with 1 layer": {"neighbours_beneath_from_the_first_layer_up": ["3 Ti at 2.56 Å, and straight above Ti at a depth of 4.31 Å"], "top_layer's_other_places_over_this_one_eV": {"3 Ti at 2.59 Å, and straight above N at a depth of 3.15 Å": 0.15, "1 Ti at 2.21 Å, and straight above Ti at a depth of 2.21 Å": 0.9}, "bader_charges_from_the_first_layer_up_e": [-0.78], "Hirshfeld_moments_from_the_first_layer_up_muB": [0.0], "top_layer's_d_band_centre_within_-10_to_8_eV_of_the_Fermi_level_eV": -1.89, "work_function_eV": 4.47, "atoms_ang": ["O 0.000 0.000 2.000", "Ti 1.725 0.000 2.950", "N 0.862 1.494 4.170", "Ti 0.000 0.000 5.389", "N 1.725 0.000 6.613", "Ti 0.862 1.494 7.840", "N 0.000 0.000 9.070", "Ti 1.725 0.000 10.257", "Ir 3.449 -2.987 12.149"]}, "with 2 layers": {"neighbours_beneath_from_the_first_layer_up": ["3 Ti at 2.66 Å, and straight above Ti at a depth of 4.43 Å", "3 Ir at 2.67 Å, and straight above Ti at a depth of 4.06 Å"], "bader_charges_from_the_first_layer_up_e": [-0.63, -0.09], "Hirshfeld_moments_from_the_first_layer_up_muB": [0.33, 0.85], "top_layer's_d_band_centre_within_-10_to_8_eV_of_the_Fermi_level_eV": -1.78, "work_function_eV": 5.39, "atoms_ang": ["O 0.000 0.000 2.000", "Ti 1.725 0.000 2.950", "N 0.862 1.494 4.170", "Ti 0.000 0.000 5.389", "N 1.724 0.000 6.616", "Ti 0.862 1.494 7.841", "N 0.000 0.000 9.065", "Ti 1.724 0.000 10.240", "Ir 3.449 -2.987 12.271", "Ir 4.311 -4.480 14.304"]}, "with 3 layers": {"neighbours_beneath_from_the_first_layer_up": ["3 Ti at 2.67 Å, and straight above Ti at a depth of 4.43 Å", "3 Ir at 2.70 Å, and straight above Ti at a depth of 4.11 Å", "3 Ir at 2.62 Å, and straight above Ir at a depth of 4.05 Å"], "bader_charges_from_the_first_layer_up_e": [-0.72, 0.06, -0.07], "Hirshfeld_moments_from_the_first_layer_up_muB": [0.03, 0.47, 0.79], "top_layer's_d_band_centre_within_-10_to_8_eV_of_the_Fermi_level_eV": -1.96, "work_function_eV": 5.38, "atoms_ang": ["O 0.000 0.000 2.000", "Ti 1.725 0.000 2.950", "N 0.862 1.494 4.170", "Ti 0.000 0.000 5.389", "N 1.725 0.000 6.616", "Ti 0.862 1.493 7.842", "N 0.000 0.000 9.067", "Ti 1.724 0.000 10.240", "Ir 3.449 -2.987 12.273", "Ir 4.311 -4.481 14.349", "Ir 6.036 -7.468 16.320"]}}, "notes_on_the_results": {"doubts": ["The clean slab is magnetic in r²SCAN+rVV10, PBEsol, rev-vdW-DF2 and RPBE, which may be an artefact, and the energies there include whatever of that magnetism the metal quenches."]}, "run_times": ["r²SCAN+rVV10 relaxation of a clean slab (8 atoms): 151 s on 16 vCPUs (AMD EPYC).", "r²SCAN+rVV10 relaxation of whole layers, with the search for lower states, in the DFT code, 26 runs (9 to 11 atoms): 124 to 1,647 s each on 8 vCPUs (AMD EPYC, Intel Xeon).", "r²SCAN+rVV10 relaxation of whole layers from a shifted start, with no symmetry, in the DFT code, 3 runs (9 to 11 atoms): 126 to 135 s each on 8 vCPUs (AMD EPYC).", "PBEsol relaxation of a clean slab (8 atoms): 11 s on 16 vCPUs (AMD EPYC).", "PBEsol relaxation of whole layers, with the search for lower states, in the DFT code, 3 runs (9 to 11 atoms): 67 to 171 s each on 8 vCPUs (AMD EPYC).", "PBEsol relaxation of whole layers from a shifted start, with no symmetry, in the DFT code, 3 runs (9 to 11 atoms): 42 to 97 s each on 8 vCPUs (AMD EPYC).", "rev-vdW-DF2 relaxation of a clean slab (8 atoms): 10 s on 16 vCPUs (AMD EPYC).", "rev-vdW-DF2 relaxation of whole layers, with the search for lower states, in the DFT code, 3 runs (9 to 11 atoms): 61 to 166 s each on 8 vCPUs (AMD EPYC).", "rev-vdW-DF2 relaxation of whole layers from a shifted start, with no symmetry, in the DFT code, 3 runs (9 to 11 atoms): 65 to 129 s each on 8 vCPUs (AMD EPYC).", "RPBE relaxation of a clean slab (8 atoms): 12 s on 16 vCPUs (AMD EPYC).", "RPBE relaxation of whole layers, with the search for lower states, in the DFT code, 3 runs (9 to 11 atoms): 86 to 140 s each on 8 vCPUs (AMD EPYC).", "RPBE relaxation of whole layers from a shifted start, with no symmetry, in the DFT code, 3 runs (9 to 11 atoms): 48 to 91 s each on 8 vCPUs (AMD EPYC).", "r²SCAN+rVV10 single point of a clean slab, with the search for lower states, in the DFT code (8 atoms): 94 s on 16 vCPUs (AMD EPYC).", "r²SCAN+rVV10 states of a free atom in the DFT code (1 atoms): 242 s on 8 vCPUs (AMD EPYC).", "r²SCAN+rVV10 relaxation of a bulk metal in the DFT code (1 atoms): 12 s on 8 vCPUs (AMD EPYC).", "PBEsol single point of a clean slab, with the search for lower states, in the DFT code (8 atoms): 49 s on 16 vCPUs (AMD EPYC).", "PBEsol states of a free atom in the DFT code (1 atoms): 33 s on 8 vCPUs (AMD EPYC).", "PBEsol relaxation of a bulk metal in the DFT code (1 atoms): 8 s on 8 vCPUs (AMD EPYC).", "rev-vdW-DF2 single point of a clean slab, with the search for lower states, in the DFT code (8 atoms): 74 s on 16 vCPUs (AMD EPYC).", "rev-vdW-DF2 states of a free atom in the DFT code (1 atoms): 81 s on 8 vCPUs (AMD EPYC).", "rev-vdW-DF2 relaxation of a bulk metal in the DFT code (1 atoms): 10 s on 8 vCPUs (AMD EPYC).", "RPBE single point of a clean slab, with the search for lower states, in the DFT code (8 atoms): 52 s on 16 vCPUs (AMD EPYC).", "RPBE states of a free atom in the DFT code (1 atoms): 68 s on 8 vCPUs (AMD EPYC).", "RPBE relaxation of a bulk metal in the DFT code (1 atoms): 8 s on 8 vCPUs (AMD EPYC)."]}